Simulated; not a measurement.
{"series": "Core-level shifts of the host's atoms around a guest on a site of Al next to a vacancy of La in rhombohedral LaAlO₃", "what_changes": "the guest and the charge, and with them at times the shape or the kind of site", "about": "These values are gathered from the members' own records, and the series may have further members that aren't given here. A pair of members is compared in the methods that have both. The methods disagree on it if two put it in opposite orders, each by more than any stated margin, and it's otherwise too close to tell if one is within that margin. Signs are counted likewise. A percentage is null where the mean size is within the margin. Agreement between methods doesn't show that they're right.", "quantities": [{"quantity": "the O 1s shift of any O that is bonded to H, or else of the defect's own O, or else of the one whose bonds it changes most, or if our count of bonds finds none, of the one within 5.5 Å that has the largest initial-state shift, against its own site in the perfect crystal (or, if it's on none, the mean of the sites), in eV", "methods_and_checks": ["Each is a ΔSCF shift in VASP, with a whole core hole, on r²SCAN's structure in a cell of 160 sites, and is positive for a higher binding energy. A small v is a vacancy. This method missed its lab check: r²SCAN's shifts of hosts' atoms were a mean 56% off those measured for the same bonds at surfaces, at interfaces and in films, mostly too large at charged defects and too small at neutral ones, and its shifts of guests were 89% off. That of Si–H in silicon had the wrong sign, and no metal's line was checked."], "members": [{"member": "Hf_Al–v_La(-2)", "note": "The O is on or near a site of its own, 2.0 Å from the nearest part of the defect, and has 1 Al at 1.81 Å, 1 Hf at 1.97 Å and 3 La at 2.71 to 2.78 Å.", "r²SCAN": -0.16, "HSE06": -0.15, "PBEsol": -0.18}, {"member": "Si_Al–v_La(-2)", "note": "The O is on or near a site of its own, 1.8 Å from the nearest part of the defect, and has 1 Si at 1.79 Å, 1 Al at 1.96 Å and 3 La at 2.52 to 2.75 Å. Another O shifts the other way, by -0.47 eV in r²SCAN.", "r²SCAN": 0.07, "HSE06": 0.05, "PBEsol": 0.05}], "agreement": {"margin": 0.1, "all methods": {"on_each_member's_sign": {"agree": 1, "disagree": 0, "too_close_to_tell": 1}, "on_each_pair's_order": {"agree": 1, "disagree": 0}}, "HSE06 against r²SCAN": {"on_each_member's_sign": {"agree": 1, "disagree": 0, "too_close_to_tell": 1}, "on_each_pair's_order": {"agree": 1, "disagree": 0}, "mean_difference": -0.005, "mean_absolute_difference_as_percent_of_the_mean_size": 13.0, "mean_absolute_difference_in_changes_between_members_as_percent_of_their_mean_size": 13.0}, "PBEsol against r²SCAN": {"on_each_member's_sign": {"agree": 1, "disagree": 0, "too_close_to_tell": 1}, "on_each_pair's_order": {"agree": 1, "disagree": 0}, "mean_difference": -0.02, "mean_absolute_difference_as_percent_of_the_mean_size": 17.4, "mean_absolute_difference_in_changes_between_members_as_percent_of_their_mean_size": 0.0}}}]}